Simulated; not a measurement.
{"series": "Selective deposition: Ru(acac)₃ [tris(acetylacetonato)ruthenium] on a layer of each inhibitor on methylated amorphous SiO₂ (a model of SiOCH), with 2.8 Si–CH₃ and 1.4 OH per nm²", "what_changes": "the inhibitor", "about": "These values are gathered from the members' own records, and the series may have further members that aren't given here. A pair of members is compared in the methods that have both. The methods disagree on it if two put it in opposite orders, each by more than any stated margin, and it's otherwise too close to tell if one is within that margin. Signs are counted likewise. A percentage is null where the mean size is within the margin. Agreement between methods doesn't show that they're right.", "quantities": [{"quantity": "the whole precursor's adsorption energy on the full layer, in eV", "methods_and_checks": ["Plane-wave PAW DFT on slabs in the DFT code. Learned potentials proposed the structures, r²SCAN+rVV10 converged them, and any other method is a single point on those. Energies have no zero-point terms. Each member has the fastest of its searched reactions, by transition-state theory at 250 °C and 10 Pa, so the sort can change along the series. A product can fall back until its by-product leaves, or until a further step uses it up, which is assumed to take a second. An H atom that splits off an arriving molecule on a metal is assumed not to return. The layer is one packing in a small periodic cell, on an ideal slab, and a missing molecule repeats in every cell. A real layer has a range of gaps, and boundaries and dirt, and can spread aside to make room. A co-reactant can also change it, as by hydrolysing a silane's remaining ligands. So these numbers don't say whether a real film grows. No barrier in a layer has been checked against a measurement. Forty cases on layers were searched again, from another seed and with twice the effort. In r²SCAN+rVV10, 76 bound states moved by 0.06 eV on average (5% of the binding), and three were lower by 0.2 to 0.9 eV. 126 reactions' tops moved by 0.15 eV (13% of their mean distance from the gas's level): 12 were lower by 0.2 to 1.3 eV, and 14 higher by 0.2 to 1.0. So the fastest rate at 250 °C moved over a hundredfold on 17 of 75 faces. Both searches share their potentials and their rules for sites, and can miss the same path. These are calculated steps on ideal slabs, and no forecast of whether or where a film grows, even where the methods agree. A rule that we built on such steps called 22 of 50 published cases of selective deposition rightly (44%), where always saying “no selectivity” gets 25."], "members": [{"member": "SiMe₃(NMe₂) [(dimethylamino)trimethylsilane]", "r²SCAN+rVV10": -1.11, "rev-vdW-DF2": -1.03, "optB88-vdW": -1.53, "HSE06-D3(BJ)": -1.25}]}, {"quantity": "the energy of the fastest reaction's top on the full layer, from the reactants, in eV", "methods_and_checks": ["Plane-wave PAW DFT on slabs in the DFT code. Learned potentials proposed the structures, r²SCAN+rVV10 converged them, and any other method is a single point on those. Energies have no zero-point terms. Each member has the fastest of its searched reactions, by transition-state theory at 250 °C and 10 Pa, so the sort can change along the series. A product can fall back until its by-product leaves, or until a further step uses it up, which is assumed to take a second. An H atom that splits off an arriving molecule on a metal is assumed not to return. The layer is one packing in a small periodic cell, on an ideal slab, and a missing molecule repeats in every cell. A real layer has a range of gaps, and boundaries and dirt, and can spread aside to make room. A co-reactant can also change it, as by hydrolysing a silane's remaining ligands. So these numbers don't say whether a real film grows. No barrier in a layer has been checked against a measurement. Forty cases on layers were searched again, from another seed and with twice the effort. In r²SCAN+rVV10, 76 bound states moved by 0.06 eV on average (5% of the binding), and three were lower by 0.2 to 0.9 eV. 126 reactions' tops moved by 0.15 eV (13% of their mean distance from the gas's level): 12 were lower by 0.2 to 1.3 eV, and 14 higher by 0.2 to 1.0. So the fastest rate at 250 °C moved over a hundredfold on 17 of 75 faces. Both searches share their potentials and their rules for sites, and can miss the same path. These are calculated steps on ideal slabs, and no forecast of whether or where a film grows, even where the methods agree. A rule that we built on such steps called 22 of 50 published cases of selective deposition rightly (44%), where always saying “no selectivity” gets 25."], "members": [{"member": "SiMe₃(NMe₂) [(dimethylamino)trimethylsilane]", "note": "O–H* + Ru(acac)₃ → O–Ru(acac)₂* + Hacac.", "r²SCAN+rVV10": 0.69, "rev-vdW-DF2": 0.83, "optB88-vdW": 0.2, "HSE06-D3(BJ)": 0.61}]}]}